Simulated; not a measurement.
{"reaction": "RuF5 + Al(CH3)2Cl → RuClF4 + Al(CH3)2F", "what": "Exchange of ligands in the gas: F on Ru changes places with Cl on the Al of Al(CH3)2Cl.", "about": "One reaction of two uncharged molecules in the gas. The first is a precursor for atomic layer or chemical vapour deposition, a fragment of one or the product of its earlier exchanges, and the other a co-reactant, etchant, by-product or radical that it may meet. Such reactions run where doses overlap, and are only analogues of those on a surface. The reaction was listed by rule, so the same pair may react faster in another way, and its molecules may never have been made. Each is taken as a monomer, though some, such as BH3 and many of Al's, dimerise. Formulas show which atoms are joined, and no multiple bonds.", "method": {"program": "PySCF 2.15.1, in Gaussian basis sets with density fitting. Elements beyond Kr have scalar-relativistic core potentials, and lighter ones no relativity.", "search": "The learned potential OrbMol-v2 searched each molecule's shapes, conformers and spins. It sought the path from random guesses with the bonds half made, and by drawing the free molecules together, and followed each saddle down on both sides. Isomers of one complex are taken to interconvert freely.", "structures": "The lowest few forms of each molecule and the lowest path's saddles were relaxed in ωB97X-D3(BJ), in def2-TZVP with def2-SVP on C and H. So were that path's intermediates, and the reactants' complex and the deepest one where the potential binds them by over 34 kJ/mol, in one whole spin. That functional also gave the harmonic vibrations (by finite differences), the dipoles, the Mayer bond orders and the Hirshfeld charges, whose free atoms are spherical, spin-restricted Hartree–Fock ones.", "energies": "Single points on those structures in def2-TZVPD, with no counterpoise correction. ωB97M-V is the main method, and each molecule has the spin that is lowest in it. Open shells are unrestricted, and so is a singlet saddle, pair's complex or molecule with a partly filled d shell, where ωB97X-D3(BJ) finds that lower. Those states were tested for stability only in that functional, from which the others start. The d⁰ molecules of Cr, Ru and Os were tested too, unless a doubt says otherwise, but are taken as open shells only where all four functionals prefer that by 8 kJ/mol or more, since exact exchange favours it. Other singlet molecules are restricted and untested. r²SCAN has no exact exchange, and usually puts barriers too low. Spin–orbit coupling is left out, but for the levels of free O, OH and halogen atoms, which are from separate first-order PBE0 runs in our DFT code.", "CCSD(T)": "On restricted Hartree–Fock orbitals with a frozen core, in def2-TZVPP, plus MP2's change on going to def2-QZVPP. It isn't extrapolated to a complete basis. Transition metals' outer s and p shells, and the d shells of Ga to Br and In to I, are correlated in these valence bases with no counterpoise correction, which overbinds their saddles and complexes (by up to 26 kJ/mol, or 39%, in a few tests in MP2).", "thermal_terms": "Ideal gases at 1 bar, of rigid rotors with unscaled harmonic vibrations, each in one conformer. The entropy of modes under about 100 cm⁻¹ is damped by Grimme's formula. All the methods share these terms.", "rates": "Transition-state theory from the free reactants over each saddle, with Eckart's tunnelling. That is in series with their meeting, as hard spheres 5 Å across, and with the products' parting, by detailed balance with such a meeting (or for a single product, with its falling apart at kT/h). They're forward rates, in the limit of high pressure, with any complex in a steady state. An error of 10 kJ/mol changes one eightfold at 300 °C. The shared entropies' error can be tenfold too, and isn't in the spread."}, "known_errors": ["Against measurements on small molecules, ωB97M-V missed three of our five marks. Its reaction enthalpies are off by 7 kJ/mol on average (8%) in 27 cases with no transition metal, which passed, and by 20 (24%) in 14 with one, which missed. Its 16 rates of abstraction are off threefold on average, which passed. Its 12 other rates are off twentyfold, and their changes between like cases by 106%, which missed. The worst are its only two of transition metals: Ti(NMe2)4 with NH3 is ten million times too slow, for no known reason, and Fe(CO)4 with H2, which changes spin, 20,000 times too fast. Its 20 activation energies are off by 7 kJ/mol (42%), which missed. In that order CCSD(T), which lacks that Ti case, is off by 6%, 16%, elevenfold, eightfold and 21%. Four more cases have no calculated rate. Nearly all the rates are of silanes and germanes, and none is of Mo, W, Ru, Rh or Ir, nor of an exchange between centres, a silylation, an addition to an oxo or a transfer of O.", "In 47 random cases with a rate, most of them small, a separate search from other random starts gave one over ten times higher in 1 (2%), by 300,000 times, and over ten times lower in 2.", "DFT refines only the potential's lowest saddle for a stage, unless that fails. "], "molecules": {"RuF5": {"spin": "quartet", "reacting_bonds": ["Ru–F 1.83 Å, order 0.89"], "charges_e": ["Ru +1.02"], "dipole_D": 0.68, "symmetry_number": 4}, "Al(CH3)2Cl": {"spin": "singlet", "reacting_bonds": ["Al–Cl 2.11 Å, order 1.14"], "charges_e": ["Al +0.58"], "dipole_D": 2.18, "symmetry_number": 2}, "RuClF4": {"spin": "quartet", "reacting_bonds": ["Ru–Cl 2.14 Å, order 1.23"], "charges_e": ["Ru +0.91"], "dipole_D": 0.94, "symmetry_number": 4}, "Al(CH3)2F": {"spin": "singlet", "reacting_bonds": ["Al–F 1.67 Å, order 1.06"], "charges_e": ["Al +0.65"], "dipole_D": 1.97, "symmetry_number": 2}}, "reaction_enthalpy_at_298_K_kJ_mol": {"ωB97M-V": -82.7, "PW6B95-D3(BJ)": -90.1, "PBE0-D3(BJ)": -83.7, "r²SCAN-D4": -80.4, "CCSD(T)": -95.9, "range": "15.5 kJ/mol, 18% of their mean size", "signs": "agree"}, "of_which_zero_point_kJ_mol": -0.3, "reaction_entropy_at_298_K_J_mol_K": -0.1, "ωB97M-V_reaction_free_energy_at_1_bar_kJ_mol": {"100 °C": -82.7, "200 °C": -82.7, "300 °C": -82.8, "400 °C": -82.8}, "paths": [{"whole_spin": "quartet", "tries": 128, "path": "The lowest that one search found. A lower one may exist.", "another_search": "Those tries were in two searches, and the other's path is 0.0 powers of ten slower at 300 °C in ωB97M-V.", "stages": [{"no_barrier": "On the potential the free reactants can fall together into an intermediate with both the old and the new bonds with no barrier. ωB97X-D3(BJ) single points at 22 places on that approach, from -6 to -242 kJ/mol over those molecules in their lowest spins, show none over 4 kJ/mol, though one between two of them wouldn't show, and that functional and basis tend to bind more than ωB97M-V does."}, {"no_saddle_in_DFT": "The potential has one between an intermediate with both the old and the new bonds and the products' complex. DFT converged one from it, but its descents didn't reach those minima.", "electronic_energy_of_the_potentials_saddle_over_the_free_reactants_kJ_mol": {"ωB97M-V": -212.7, "PW6B95-D3(BJ)": -210.0, "PBE0-D3(BJ)": -178.2, "r²SCAN-D4": -162.5, "range": "50.2 kJ/mol, 26% of their mean size", "signs": "agree"}}], "lowest_complexes_found": [{"what": "an intermediate with both the old and the new bonds", "enthalpy_over_the_free_reactants_at_298_K_kJ_mol": {"ωB97M-V": -248.0, "PW6B95-D3(BJ)": -241.5, "PBE0-D3(BJ)": -211.9, "r²SCAN-D4": -190.4, "range": "57.6 kJ/mol, 26% of their mean size", "signs": "agree"}, "entropy_at_298_K_J_mol_K": -161.1, "parting": ["Ru–F 2.13 Å, order 0.32", "Al–Cl 2.30 Å, order 0.64"], "forming": ["Ru–Cl 2.42 Å, order 0.65", "Al–F 1.77 Å, order 0.70"], "other_bonds_between_the_two": ["F–Al 1.77 Å, order 0.69"], "charge_on_the_first_reactants_atoms_e": -0.38, "spin_on_them": 2.0}, {"what": "the products' complex", "enthalpy_over_the_free_reactants_at_298_K_kJ_mol": {"ωB97M-V": -245.3, "PW6B95-D3(BJ)": -240.6, "PBE0-D3(BJ)": -213.1, "r²SCAN-D4": -194.5, "range": "50.8 kJ/mol, 23% of their mean size", "signs": "agree"}, "entropy_at_298_K_J_mol_K": -160.4, "parting": ["Ru–F 2.34 Å, order 0.17", "Al–Cl 4.71 Å, order 0.00"], "forming": ["Ru–Cl 2.19 Å, order 1.10", "Al–F 1.69 Å, order 0.89"], "other_bonds_between_the_two": ["F–Al 1.71 Å, order 0.83"], "charge_on_the_first_reactants_atoms_e": -0.55, "spin_on_them": 1.95}, {"what": "the reactants' complex", "enthalpy_over_the_free_reactants_at_298_K_kJ_mol": {"ωB97M-V": -169.0, "PW6B95-D3(BJ)": -162.8, "PBE0-D3(BJ)": -140.3, "r²SCAN-D4": -109.5, "range": "59.5 kJ/mol, 41% of their mean size", "signs": "agree"}, "entropy_at_298_K_J_mol_K": -147.1, "parting": ["Ru–F 2.11 Å, order 0.27", "Al–Cl 2.10 Å, order 1.20"], "forming": ["Ru–Cl 5.09 Å, order 0.00", "Al–F 1.73 Å, order 0.72"], "charge_on_the_first_reactants_atoms_e": -0.37, "spin_on_them": 2.01}]}], "rates": {"no_saddle": "The methods enter only by the reaction's free energy, so their agreement says nothing of the rate's error.", "°C": [100, 200, 300, 400], "log10_rate_constant_cm3_per_molecule_and_s": {"hard spheres": [-9.6, -9.5, -9.5, -9.4]}, "ωB97M-V_log10_chance_per_collision": [0.0, 0.0, 0.0, 0.0], "ωB97M-V_limited_at_300_°C_by": "the reactants' meeting, so this is only a ceiling, and the need to line up can make the real rate far lower"}, "doubts": ["Some of these results are doubtful; see the notes after them."], "notes_on_the_results": {"doubts": ["A stage of the quartet path has no saddle in DFT, and its rate takes that stage to be no bottleneck.", "At 100 °C and 1 bar a complex's free energy in ωB97M-V is 105 kJ/mol under both the free reactants' and the products'. So once collisions have cooled it the pair can be held there, and the products may come far more slowly than this rate, which counts only free reactants."]}, "run_times": ["search over shapes, conformers and spins, with the learned potential OrbMol-v2, 4 runs (6 to 10 atoms): 19 to 32 s each on 4 vCPUs (AMD EPYC).", "ωB97X-D3(BJ) relaxations and vibrations, and single points in four functionals, in PySCF, 2 runs (6 atoms): 4,537 to 6,607 s each on 16 vCPUs (AMD EPYC).", "ωB97X-D3(BJ) relaxations and vibrations, and single points in four functionals, in PySCF, 2 runs (10 atoms): 127 to 141 s each on 4 vCPUs (AMD EPYC).", "search for a reaction's path, with the learned potential OrbMol-v2, 2 runs (16 atoms): 343 to 369 s each on 16 vCPUs (AMD EPYC).", "ωB97X-D3(BJ) single points along a path, and a saddle search from its top, in PySCF (16 atoms): 9,431 s on 16 vCPUs (AMD EPYC).", "ωB97X-V single points along a path, and a saddle search from its top, in PySCF (16 atoms): 14,188 s on 32 vCPUs (Intel Xeon).", "ωB97X-D3(BJ) saddle search and vibrations, and single points in four functionals, in PySCF, 2 runs (16 atoms): 6,690 to 8,742 s each on 16 vCPUs (AMD EPYC).", "ωB97X-D3(BJ) relaxation of a complex, its vibrations, and single points in four functionals, in PySCF, 6 runs (16 atoms): 1,805 to 4,307 s each on 16 vCPUs (AMD EPYC, Intel Xeon).", "ωB97X-D3(BJ) single points along a path, in PySCF (16 atoms): 2,897 s on 16 vCPUs (AMD EPYC).", "CCSD(T) in a triple-zeta basis, and MP2 in that and a quadruple-zeta one, in PySCF, 2 runs (6 atoms): 1,750 to 3,148 s each on 16 vCPUs (AMD EPYC).", "CCSD(T) in a triple-zeta basis, and MP2 in that and a quadruple-zeta one, in PySCF, 2 runs (10 atoms): 167 to 176 s each on 8 vCPUs (AMD EPYC)."]}